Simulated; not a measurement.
{"formula": "YAgS2", "space_group": "Pnma", "property": "infrared spectrum", "method": {"name": "r²SCAN, from the harmonic vibrations at Γ and the Born charges", "program": "dft", "known_error": "In our tests of r²SCAN on 200 measured infrared and Raman lines of 41 crystals, half of the frequencies were within 1.6% and nine in ten within 7%, soft ones worst, but no intensity was compared with a measurement."}, "notes": ["By symmetry, the optical modes are 8Ag + 4B1g + 8B2g + 4B3g, seen in Raman spectra alone; 7B1u + 3B2u + 7B3u, seen in infrared spectra alone; and 4Au, seen in neither.", "Only a few kinds of bond are examined in naming a mode's motion, so it may also stretch others.", "The lines are at their harmonic, transverse frequencies. Stability away from Γ wasn't calculated. Intensities are areas, averaged over directions and for a mole of the formula as it's written. A relative one has the largest as 100, and is null where symmetry forbids the line. Brackets give the direction of the field that is absorbed. Only the main shares of the kinetic energy are given.", "The remaining notes are on the crystal's structure and ground state.", "r²SCAN puts Cu's and Ag's filled d levels too high, so such a compound's gap is typically 0.6 to 1.1 eV too narrow, and can close."], "caution": "Some of these results are doubtful; see the notes after them.", "structure": {"cell": {"a": 13.459, "b": 4.059, "c": 6.684}, "sites": [["Ag", "4c", 0.0718, 0.25, 0.0792], ["Y", "4c", 0.363, 0.25, 0.0108], ["S", "4c", 0.0369, 0.25, 0.713], ["S", "4c", 0.2205, 0.25, 0.301]], "relaxed_in": "r²SCAN", "starting_structure": "a guess, made by putting other elements into another crystal's structure, and relaxing or resizing it with learned potentials"}, "values": {"infrared_active_lines": 17, "strongest_line_cm-1": 244, "its_intensity_km_per_mol": 464, "total_intensity_km_per_mol": 1781, "highest_polar_longitudinal_frequency_cm-1": 347, "lines": [{"frequency_cm-1": 3, "symmetry": "B2u (∥ b)", "relative_intensity": 2, "raman_active": false, "kinetic_energy": "Ag 59%, Y 24%, S 17%"}, {"frequency_cm-1": 4, "symmetry": "Au", "relative_intensity": null, "raman_active": false, "kinetic_energy": "Ag 100%"}, {"frequency_cm-1": 34, "symmetry": "B1u (∥ c)", "relative_intensity": 2, "raman_active": false, "kinetic_energy": "Ag 92%"}, {"frequency_cm-1": 41, "symmetry": "B2g", "relative_intensity": null, "raman_active": true, "kinetic_energy": "Ag 99%"}, {"frequency_cm-1": 42, "symmetry": "Ag", "relative_intensity": null, "raman_active": true, "kinetic_energy": "Ag 95%"}, {"frequency_cm-1": 46, "symmetry": "B3u (∥ a)", "relative_intensity": 0, "raman_active": false, "kinetic_energy": "Ag 65%, Y 25%"}, {"frequency_cm-1": 48, "symmetry": "B3g", "relative_intensity": null, "raman_active": true, "kinetic_energy": "Ag 94%"}, {"frequency_cm-1": 48, "symmetry": "B1g", "relative_intensity": null, "raman_active": true, "kinetic_energy": "Ag 96%"}, {"frequency_cm-1": 50, "symmetry": "Au", "relative_intensity": null, "raman_active": false, "kinetic_energy": "Y 65%, S 34%"}, {"frequency_cm-1": 55, "symmetry": "Ag", "relative_intensity": null, "raman_active": true, "kinetic_energy": "Y 37%, Ag 37%, S 25%"}, {"frequency_cm-1": 65, "symmetry": "B3u (∥ a)", "relative_intensity": 0, "raman_active": false, "kinetic_energy": "Ag 62%, S 19%, Y 19%"}, {"frequency_cm-1": 74, "symmetry": "B3g", "relative_intensity": null, "raman_active": true, "kinetic_energy": "Y 70%, S 24%"}, {"frequency_cm-1": 78, "symmetry": "B2g", "relative_intensity": null, "raman_active": true, "kinetic_energy": "Ag 77%, S 19%"}, {"frequency_cm-1": 81, "symmetry": "B1g", "relative_intensity": null, "raman_active": true, "kinetic_energy": "Y 76%, S 21%"}, {"frequency_cm-1": 83, "symmetry": "Ag", "relative_intensity": null, "raman_active": true, "kinetic_energy": "Y 46%, Ag 41%"}, {"frequency_cm-1": 113, "symmetry": "B1u (∥ c)", "relative_intensity": 0, "raman_active": false, "kinetic_energy": "Y 55%, S 24%, Ag 22%"}, {"frequency_cm-1": 117, "symmetry": "B1u (∥ c)", "relative_intensity": 3, "raman_active": false, "kinetic_energy": "Y 63%, Ag 26%"}, {"frequency_cm-1": 133, "symmetry": "B2g", "relative_intensity": null, "raman_active": true, "kinetic_energy": "Y 81%, S 17%"}, {"frequency_cm-1": 153, "symmetry": "B2g", "relative_intensity": null, "raman_active": true, "kinetic_energy": "Y 92%"}, {"frequency_cm-1": 162, "symmetry": "B3u (∥ a)", "relative_intensity": 22, "raman_active": false, "kinetic_energy": "Y 68%, S 20%"}, {"frequency_cm-1": 172, "symmetry": "Ag", "relative_intensity": null, "raman_active": true, "kinetic_energy": "Y 89%"}, {"frequency_cm-1": 184, "symmetry": "B2u (∥ b)", "relative_intensity": 95, "raman_active": false, "kinetic_energy": "S 72%, Y 28%", "motion": "stretches Ag–S"}, {"frequency_cm-1": 184, "symmetry": "Au", "relative_intensity": null, "raman_active": false, "kinetic_energy": "S 82%, Y 18%", "motion": "stretches Ag–S"}, {"frequency_cm-1": 201, "symmetry": "Ag", "relative_intensity": null, "raman_active": true, "kinetic_energy": "S 77%", "motion": "stretches Ag–S"}, {"frequency_cm-1": 203, "symmetry": "B1g", "relative_intensity": null, "raman_active": true, "kinetic_energy": "S 99%", "motion": "stretches Ag–S"}, {"frequency_cm-1": 205, "symmetry": "B3u (∥ a)", "relative_intensity": 81, "raman_active": false, "kinetic_energy": "S 60%, Y 31%"}, {"frequency_cm-1": 205, "symmetry": "B3g", "relative_intensity": null, "raman_active": true, "kinetic_energy": "S 99%", "motion": "stretches Ag–S"}, {"frequency_cm-1": 215, "symmetry": "B1u (∥ c)", "relative_intensity": 0, "raman_active": false, "kinetic_energy": "S 92%", "motion": "stretches Ag–S"}, {"frequency_cm-1": 217, "symmetry": "B3g", "relative_intensity": null, "raman_active": true, "kinetic_energy": "S 75%, Y 25%"}, {"frequency_cm-1": 217, "symmetry": "B2u (∥ b)", "relative_intensity": 38, "raman_active": false, "kinetic_energy": "S 87%"}, {"frequency_cm-1": 219, "symmetry": "B2g", "relative_intensity": null, "raman_active": true, "kinetic_energy": "S 92%", "motion": "stretches Ag–S"}, {"frequency_cm-1": 221, "symmetry": "Au", "relative_intensity": null, "raman_active": false, "kinetic_energy": "S 83%, Y 17%"}, {"frequency_cm-1": 224, "symmetry": "B1g", "relative_intensity": null, "raman_active": true, "kinetic_energy": "S 79%, Y 21%"}, {"frequency_cm-1": 239, "symmetry": "Ag", "relative_intensity": null, "raman_active": true, "kinetic_energy": "S 93%", "motion": "stretches Ag–S"}, {"frequency_cm-1": 244, "symmetry": "B1u (∥ c)", "relative_intensity": 100, "raman_active": false, "kinetic_energy": "S 74%, Y 17%", "motion": "stretches Ag–S"}, {"frequency_cm-1": 249, "symmetry": "B3u (∥ a)", "relative_intensity": 7, "raman_active": false, "kinetic_energy": "S 92%", "motion": "stretches Ag–S"}, {"frequency_cm-1": 249, "symmetry": "B2g", "relative_intensity": null, "raman_active": true, "kinetic_energy": "S 87%", "motion": "stretches Ag–S"}, {"frequency_cm-1": 256, "symmetry": "B3u (∥ a)", "relative_intensity": 0, "raman_active": false, "kinetic_energy": "S 76%", "motion": "stretches Ag–S"}, {"frequency_cm-1": 284, "symmetry": "B1u (∥ c)", "relative_intensity": 1, "raman_active": false, "kinetic_energy": "S 77%, Y 23%"}, {"frequency_cm-1": 288, "symmetry": "Ag", "relative_intensity": null, "raman_active": true, "kinetic_energy": "S 87%"}, {"frequency_cm-1": 296, "symmetry": "B1u (∥ c)", "relative_intensity": 15, "raman_active": false, "kinetic_energy": "S 91%"}, {"frequency_cm-1": 308, "symmetry": "B2g", "relative_intensity": null, "raman_active": true, "kinetic_energy": "S 91%", "motion": "stretches Ag–S"}, {"frequency_cm-1": 313, "symmetry": "Ag", "relative_intensity": null, "raman_active": true, "kinetic_energy": "S 93%", "motion": "stretches Ag–S"}, {"frequency_cm-1": 322, "symmetry": "B3u (∥ a)", "relative_intensity": 15, "raman_active": false, "kinetic_energy": "S 98%"}, {"frequency_cm-1": 347, "symmetry": "B2g", "relative_intensity": null, "raman_active": true, "kinetic_energy": "S 87%"}]}, "ground_state": {"method": "r²SCAN", "program": "dft", "energy_above_hull_meV_per_atom": 0, "magnetic_order": "none"}, "notes_on_the_results": {"notes": ["The second strongest line, at 184 cm⁻¹, is 95% as strong as the strongest, so a small error could make them change places.", "The Born charges, as means over directions and each element's atoms, are 0.94 for Ag, 4.06 for Y and −2.50 for S. A line's dipole needn't follow from the mean Born charges, since their principal values run from −3.49 to −1.43 for S.", "The polar mode at 3 cm⁻¹ is so soft that a small error in the forces would move it far.", "The lowest vibration at Γ, at 3 cm⁻¹, is too near zero to tell whether the crystal would distort."]}, "run_times": {"this_property": ["r²SCAN DFPT Γ-point phonons, permittivity and Born charges with their ground state (16 atoms, 40 k-points, further k-points of its own for the field's response): 38 s on 16 vCPUs (AMD EPYC).", "r²SCAN DFPT Γ-point phonons with their ground state (16 atoms, 160 k-points): 66 s on 16 vCPUs (AMD EPYC).", "Together these used 28 vCPU-minutes."]}}